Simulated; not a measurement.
{"subject": "Diffusion of C as an interstitial along the coincidence interface of tetragonal MoSi2(110) with N-terminated TiN(111)", "series": ["Interstitials diffusing along the coincidence interface of tetragonal MoSi2(110) with N-terminated TiN(111), in which the moving element changes", "Diffusion of C as an interstitial along interfaces of MoSi2 (C11b), in which the liner or cap changes"], "method": "Plane-wave PAW r²SCAN, at a cutoff of 510 eV, with no spin–orbit coupling, zero-point energy, tunnelling or entropy. The periodic cell has 141 sites and one defect, 9.0 Å from its images. Its size is fixed, as are the atoms at its second interface, 14.2 Å away through the MoSi2 and 9.4 Å on the other side. The perfect crystal's cell has 81 sites, and meshes that are about as dense. The perfect crystal's lowest form, and another that our calculation of its segregation found, were also relaxed in r²SCAN in a cell of 432 sites, where that method puts the other one lower. That changes its lowest energy by -0.12 eV in r²SCAN, -0.04 eV in PBEsol and -0.03 eV in RPBE, and the segregation energies count from there. The perfect crystal's barriers are still the smaller cell's. A learned potential proposed the defect's forms and the hops between them, some of several atoms at once, from 4.5 Å into the MoSi2, where heights are negative, to 1.0 Å beyond the interface. The guest wasn't tried on the sites of the TiN or inside that, where it may lie lower. An optimiser of ours then relaxed on r²SCAN's forces the forms that might be lowest, and the forms and saddles of the lowest routes, aiming at 0.03 eV/Å, on 6 k-points and with a Gaussian smearing of 0.25 eV. Those runs had no spin. Hops in which atoms pass from site to site in a ring round the cell, or that take an antisite about half its width from the rest of the defect, were left out. Each relaxed hop was traced from end to end, in steps that move no atom by more than about 1 Å, so a short one may have no points but its ends and its top. No frequencies were calculated. Each energy is a single point on 35 k-points, with a search for lower electronic states, extrapolated from a smearing of 0.15 eV. There the program solves a few k-points and interpolates to the rest, and the search's trials take a coarser mesh. The other methods are such single points on r²SCAN's deciding structures, on 35 k-points, scaled to their own volume of MoSi2: PBEsol (480 eV, lengths × 0.9978) and RPBE (480 eV, lengths × 1.0101). Lengths, charges and moments are r²SCAN's. A route is a chain of hops that carries C on without end, at least partly along the named direction, and its migration barrier is its highest point over that defect's lowest form. Each migration barrier counts from the lowest state in its own cell, so where the interface binds the mover it can have a higher one than the crystal and still carry more.", "known_errors": "In random cases without a gap, a second search, twice as hard and on another potential, changed the easiest direction's value by 0.03 eV on average (2% of the mean value), and by over 0.1 eV in 4 of 32, and the other direction's by 0.02 eV on average (1% of the mean value), and by over 0.1 eV in 3 of 32. In tests, mostly of metals' grain boundaries, a new search in a cell of about twice the area changed the easiest direction's value by 0.15 eV on average (8% of the mean value), and by over 0.1 eV in 7 of 12, and the other direction's by 0.13 eV on average (6% of the mean value), and by over 0.1 eV in 3 of 11. One ordered boundary or interface at 0 K isn't a real one, which is more disordered and has many routes. In MoSi2 and WSi2 a defect's energy can converge slowly with the cell's size. So a weak binding's sign may differ at a lower coverage. ", "lab_check": "This sort missed its lab check, of activation energies along wires' interfaces. Differences between liners or caps were off by 0.39 eV, or 128% of their measured size. Real liners and caps are often amorphous, and ours are crystals.", "clean_interface": {"method": "r²SCAN", "surface_cells_of_wire_and_partner": [4, 9], "angle_between_their_shortest_lattice_vectors_deg": 0.1, "wire_strain_percent": 0, "partner_principal_strains_percent": [0.9, 0.6], "wire_thickness_A": 14.2, "partner_thickness_A": 9.4, "wire_atoms_in_a_full_layer": 12, "wire_atoms_added_at_the_interface": 6, "wires_outer_layers": [{"atoms": 6, "spacing_from_the_partners_first_layer_A": 0.97}, {"atoms": 12, "spacing_from_the_partners_first_layer_A": 3.25}], "pairs_across_the_interface": {"Mo-N": {"shortest_A": 2.11, "within_2.7_A": {"pairs_per_nm2": 8.5, "mean_A": 2.15}}, "Mo-Ti": {"shortest_A": 2.66, "within_3.77_A": {"pairs_per_nm2": 8.5, "mean_A": 2.81}}, "Si-N": {"shortest_A": 1.81, "within_2.18_A": {"pairs_per_nm2": 16.9, "mean_A": 1.86}}, "Si-Ti": {"shortest_A": 2.41, "within_3.25_A": {"pairs_per_nm2": 14.1, "mean_A": 2.8}}}, "work_of_separation_J_m2": 3.15, "parted_face": "The faces keep the interface's own arrangement or number of atoms, so they aren't both perfect.", "work_of_adhesion_against_a_perfect_face_J_m2": 2.27, "work_of_parting_one_layer_within_the_wire_J_m2": 4.23, "found_by": "learned potentials' searches over translations and the number of the wire's formula units, with the lowest forms relaxed in r²SCAN. The orientation and termination were chosen, and the interface was kept sharp."}, "doubts": ["Some of these results are doubtful; see the notes after them."], "in_the_perfect_crystal": [{"defect": "C as an interstitial", "searched": {"PET-MAD": {"starts": 30, "forms": 3, "paths": 85}, "r²SCAN": {"forms": 2, "paths": 3, "further_tops_looked_at": 8}}, "forms": [{"form": "A", "C": {"neighbours_A": {"Si": [1.84, 1.84, 1.95], "Mo": [2.03, 2.19]}, "next_atom_beyond_those_A": 2.4, "Voronoi_volume_A3": 8.4, "Bader_charge_e": -2.57}, "over_the_lowest_form_eV": {"r²SCAN": 0.0}}, {"form": "B", "C": {"neighbours_A": {"Si": [1.95, 1.95, 1.95, 1.96]}, "next_atom_beyond_those_A": 2.53, "Voronoi_volume_A3": 8.8, "Bader_charge_e": -2.68}, "over_the_lowest_form_eV": {"r²SCAN": 0.36}}], "main_hops": [{"hop": 1, "between_forms": ["B", "B"], "atoms_that_move_A": [["C", 3.94]], "C_at_the_top": {"neighbours_A": {"Si": [1.81, 1.91], "Mo": [2.0, 2.0]}, "next_atom_beyond_those_A": 2.49, "Voronoi_volume_A3": 8.7, "Bader_charge_e": -2.14}, "top_over_its_two_ends_eV": {"r²SCAN": [0.16, 0.16]}, "top_over_the_lowest_form_eV": {"r²SCAN": 0.52}}], "lowest_route_in_any_direction": {"hops_in_a_repeat": 2, "repeat_A": 7.82, "highest_hop": 1, "migration_barrier_eV": {"r²SCAN": 0.52, "PBEsol": 0.4, "RPBE": 0.36}}}], "at_the_interface": [{"defect": "C as an interstitial", "searched": {"PET-MAD": {"starts": 184, "forms": 59, "paths": 515}, "r²SCAN": {"forms": 9, "paths": 7, "further_tops_looked_at": 17}}, "forms": [{"form": "A", "C": {"height_A": -1.08, "neighbours_A": {"Si": [1.81, 1.85, 1.87]}, "next_atom_beyond_those_A": 2.45, "Voronoi_volume_A3": 10.8, "Bader_charge_e": -2.5}, "atoms_between_sites": ["C", "Si"], "host_atoms_well_off_their_sites": 1, "over_the_lowest_form_eV": {"r²SCAN": 0.0}}, {"form": "B", "C": {"height_A": -1.13, "neighbours_A": {"Si": [1.8, 1.83]}, "next_atom_beyond_those_A": 2.17, "Voronoi_volume_A3": 10.9, "Bader_charge_e": -2.2, "moment_muB": 0.0}, "over_the_lowest_form_eV": {"r²SCAN": 0.28}}, {"form": "C", "C": {"height_A": -1.11, "neighbours_A": {"Si": [1.81, 1.88, 1.92, 2.14]}, "next_atom_beyond_those_A": 2.41, "Voronoi_volume_A3": 9.4, "Bader_charge_e": -2.63}, "over_the_lowest_form_eV": {"r²SCAN": 0.53}}, {"form": "D", "C": {"height_A": -0.94, "neighbours_A": {"Si": [1.85, 1.9], "Mo": [2.06]}, "next_atom_beyond_those_A": 2.37, "Voronoi_volume_A3": 11.4, "Bader_charge_e": -2.0}, "over_the_lowest_form_eV": {"r²SCAN": 0.65}}, {"form": "E", "C": {"height_A": -0.88, "neighbours_A": {"Si": [1.85, 1.99, 2.38], "Mo": [2.01, 2.17]}, "next_atom_beyond_those_A": 2.75, "Voronoi_volume_A3": 10.4, "Bader_charge_e": -1.92}, "over_the_lowest_form_eV": {"r²SCAN": 0.66}}, {"form": "F", "C": {"height_A": -0.99, "neighbours_A": {"Si": [1.81, 1.96, 1.97, 1.97]}, "next_atom_beyond_those_A": 2.44, "Voronoi_volume_A3": 9.5, "Bader_charge_e": -2.61}, "over_the_lowest_form_eV": {"r²SCAN": 1.2}}], "main_hops": [{"hop": 1, "between_forms": ["B", "E"], "atoms_that_move_A": [["C", 2.52]], "C_at_the_top": {"height_A": -0.69, "neighbours_A": {"Si": [1.92, 2.0, 2.45], "Mo": [2.09, 2.13], "N": [2.34]}, "next_atom_beyond_those_A": 2.92, "Voronoi_volume_A3": 11.7, "Bader_charge_e": -1.79, "moment_muB": -0.0}, "top_over_its_two_ends_eV": {"r²SCAN": [1.41, 1.03]}, "top_over_the_lowest_form_eV": {"r²SCAN": 1.69}}, {"hop": 2, "between_forms": ["B", "F"], "atoms_that_move_A": [["C", 2.46]], "C_at_the_top": {"height_A": -0.92, "neighbours_A": {"Si": [1.75, 1.84, 2.16], "Mo": [1.98]}, "next_atom_beyond_those_A": 2.63, "Voronoi_volume_A3": 10.5, "Bader_charge_e": -2.35, "moment_muB": 0.0}, "top_over_its_two_ends_eV": {"r²SCAN": [1.63, 0.71]}, "top_over_the_lowest_form_eV": {"r²SCAN": 1.9}}, {"hop": 3, "between_forms": ["C", "F"], "atoms_that_move_A": [["C", 1.88]], "C_at_the_top": {"height_A": -1.07, "neighbours_A": {"Si": [1.74, 1.79], "Mo": [1.94]}, "next_atom_beyond_those_A": 2.44, "Voronoi_volume_A3": 10.5, "Bader_charge_e": -2.14, "moment_muB": 0.02}, "top_over_its_two_ends_eV": {"r²SCAN": [1.37, 0.71]}, "top_over_the_lowest_form_eV": {"r²SCAN": 1.91}}, {"hop": 4, "between_forms": ["D", "C"], "atoms_that_move_A": [["C", 2.45]], "C_at_the_top": {"height_A": -0.99, "neighbours_A": {"Si": [1.76, 1.82, 2.25], "Mo": [1.96]}, "next_atom_beyond_those_A": 2.61, "Voronoi_volume_A3": 10.5, "Bader_charge_e": -2.22}, "top_over_its_two_ends_eV": {"r²SCAN": [1.47, 1.59]}, "top_over_the_lowest_form_eV": {"r²SCAN": 2.12}}], "lowest_route_along_[-111]": {"hops_in_a_repeat": 5, "repeat_A": {"[-111]": 9.04, "the normal to [-111]": 0.0}, "highest_hop": 4, "migration_barrier_eV": {"r²SCAN": 2.12, "PBEsol": 1.97, "RPBE": 1.88}}, "lowest_route_along_the_normal_to_[-111]": {"hops_in_a_repeat": 5, "repeat_A": {"[-111]": 4.5, "the normal to [-111]": 7.84}, "highest_hop": 4, "migration_barrier_eV": {"r²SCAN": 2.12, "PBEsol": 1.97, "RPBE": 1.88}}}], "result": {"in the perfect crystal": {"migration_barrier_eV": {"r²SCAN": 0.52, "PBEsol": 0.4, "RPBE": 0.36}}, "along [-111]": {"migration_barrier_eV": {"r²SCAN": 2.12, "PBEsol": 1.97, "RPBE": 1.88}}, "along the normal to [-111]": {"migration_barrier_eV": {"r²SCAN": 2.12, "PBEsol": 1.97, "RPBE": 1.88}}, "segregation_energy_eV_negative_if_bound": {"r²SCAN": -3.61, "PBEsol": -3.15, "RPBE": -3.2}, "easiest_top_over_the_lowest_state_in_the_perfect_crystal_eV": {"r²SCAN": -1.49, "PBEsol": -1.17, "RPBE": -1.32}, "easiest_direction_less_the_perfect_crystal_eV": {"r²SCAN": 1.6, "PBEsol": 1.57, "RPBE": 1.52}, "agreement": "The methods agree on the sign. In r²SCAN, PBEsol and RPBE the migration barrier is higher along the interface. They span 0.08 eV, or 5% of the largest.", "with_the_segregation_energy_counted": {"about": "That difference plus the segregation energy is the change in the activation energy of the flux that this defect carries, while it's dilute and in equilibrium with the perfect crystal. A strongly bound one soon fills its sites, and then gains less. Another defect may carry more.", "easiest_direction_less_the_perfect_crystal_eV": {"r²SCAN": -2.01, "PBEsol": -1.58, "RPBE": -1.68}, "agreement": "The methods agree on the sign. In r²SCAN, PBEsol and RPBE that flux has a lower activation energy along the interface. They span 0.43 eV, or 21% of the largest."}, "log10_rates": {"about": "The common logarithm of (kT/h) exp(−E/kT), per second, with that migration barrier as E. The prefactor is assumed, and entropies and correlation are left out, so it may be off by a few powers of ten. It's for a defect that is already there.", "at_100_C": {"easiest direction": {"r²SCAN": -15.7, "PBEsol": -13.7, "RPBE": -12.5, "spread": 3.2}, "perfect crystal": {"r²SCAN": 5.9, "PBEsol": 7.5, "RPBE": 8.0, "spread": 2.1}}, "at_400_C": {"easiest direction": {"r²SCAN": -2.7, "PBEsol": -1.6, "RPBE": -0.9, "spread": 1.8}, "perfect crystal": {"r²SCAN": 9.3, "PBEsol": 10.2, "RPBE": 10.5, "spread": 1.2}}}}, "structures": {"of": "C as an interstitial, at the interface, relaxed in r²SCAN", "cell_A": [[9.0347, 0.0, 0.0], [4.4959, 7.8367, 0.0], [1.022, 0.5919, 23.6454]], "interface_at_z_A": 11.82, "symbols": "Mo Si Si Mo Si Si Mo Si Si Mo Si Si Ti Ti Ti Ti Ti Ti Ti Ti Ti N N N N N N N N N Mo Si Si Mo Si Si Mo Si Si Mo Si Si Mo Si Si Mo Si Si Mo Si Si Mo Si Si Mo Si Si Mo Si Si Mo Si Si Mo Si Si Mo Si Si Mo Si Si Mo Si Si Mo Si Si Mo Si Si Mo Si Si Mo Si Si Mo Si Si N N N N N N N N N Ti Ti Ti Ti Ti Ti Ti Ti Ti N N N N N N N N N Ti Ti Ti Ti Ti Ti Ti Ti Ti N N N N N N N N N Mo Mo Si Si Si Si C", "lowest_form_A": [[4.51, 1.83, 22.25], [6.8, 3.04, 22.03], [4.54, 4.38, 22.4], [9.05, 1.76, 21.85], [11.23, 3.02, 22.0], [9.05, 4.55, 21.96], [6.72, 5.64, 22.26], [8.98, 6.95, 22.47], [6.93, 8.21, 21.96], [11.35, 5.63, 22.25], [13.53, 7.01, 22.03], [11.17, 8.22, 22.04], [7.48, 6.09, 19.26], [4.51, 0.9, 19.25], [5.97, 3.5, 19.18], [10.53, 6.09, 19.25], [7.52, 0.87, 19.2], [9.01, 3.48, 19.15], [4.49, 6.07, 19.18], [1.48, 0.88, 19.15], [2.99, 3.49, 19.2], [9.01, 5.1, 20.23], [10.59, 7.89, 20.31], [7.52, 2.63, 20.37], [12.02, 5.24, 20.22], [13.54, 7.84, 20.37], [10.52, 2.62, 20.31], [6.03, 5.24, 20.21], [7.39, 7.9, 20.23], [4.51, 2.61, 20.22], [9.14, 7.05, 0.81], [6.9, 0.52, 0.71], [4.61, 1.8, 0.77], [4.59, 7.05, 0.74], [2.35, 0.54, 0.76], [9.09, 1.79, 0.65], [6.87, 3.1, 0.74], [9.14, 4.4, 0.76], [6.83, 5.72, 0.86], [2.33, 3.11, 0.82], [4.63, 4.44, 0.82], [11.37, 5.74, 0.77], [10.24, 5.08, 3.04], [12.51, 6.4, 3.01], [10.24, 7.69, 3.04], [5.72, 5.08, 3.04], [8.0, 6.4, 3.04], [5.7, 7.69, 3.01], [8.0, 1.16, 3.01], [10.25, 2.47, 3.03], [7.98, 3.76, 3.02], [3.48, 1.16, 3.03], [5.76, 2.47, 3.01], [3.44, 3.76, 3.03], [2.33, 3.12, 5.28], [4.6, 4.43, 5.29], [11.35, 5.72, 5.29], [6.86, 3.12, 5.29], [9.12, 4.43, 5.29], [6.83, 5.72, 5.28], [4.58, 7.05, 5.29], [2.35, 0.52, 5.27], [9.1, 1.81, 5.29], [9.1, 7.04, 5.28], [6.89, 0.52, 5.28], [4.59, 1.81, 5.29], [3.45, 1.18, 7.53], [5.74, 2.48, 7.54], [3.42, 3.78, 7.55], [7.99, 1.17, 7.6], [10.23, 2.47, 7.59], [7.97, 3.78, 7.6], [5.71, 5.08, 7.52], [7.97, 6.39, 7.5], [5.71, 7.69, 7.56], [10.23, 5.06, 7.53], [12.5, 6.38, 7.56], [10.24, 7.7, 7.52], [9.14, 7.05, 9.62], [6.99, 0.33, 9.82], [4.45, 2.0, 9.65], [4.63, 6.96, 9.8], [2.43, 0.39, 9.83], [9.08, 1.8, 9.96], [6.78, 3.17, 9.81], [9.06, 4.57, 9.86], [6.89, 5.72, 9.73], [2.31, 3.16, 9.83], [4.58, 4.48, 9.74], [11.3, 5.71, 9.81], [4.53, 2.86, 12.99], [5.88, 5.18, 13.02], [7.73, 7.96, 12.98], [7.34, 2.71, 13.12], [9.04, 5.16, 13.18], [10.45, 7.79, 13.25], [10.74, 2.74, 13.1], [12.22, 5.17, 12.97], [13.53, 7.66, 13.13], [3.07, 1.72, 14.35], [4.51, 4.38, 14.48], [6.15, 7.05, 14.22], [6.03, 1.7, 14.33], [7.56, 4.39, 14.34], [9.0, 6.79, 14.31], [9.03, 1.72, 14.13], [10.52, 4.39, 14.35], [11.95, 7.02, 14.26], [4.53, 0.88, 15.54], [6.02, 3.49, 15.54], [7.51, 6.11, 15.54], [7.54, 0.88, 15.46], [9.03, 3.46, 15.49], [10.53, 6.09, 15.53], [1.51, 0.88, 15.46], [3.02, 3.5, 15.54], [4.52, 6.11, 15.52], [7.54, 7.83, 16.72], [4.51, 2.65, 16.77], [6.04, 5.24, 16.72], [10.49, 7.82, 16.74], [7.5, 2.59, 16.71], [9.03, 5.25, 16.76], [13.53, 7.84, 16.67], [10.56, 2.6, 16.68], [12.02, 5.22, 16.76], [9.01, 6.97, 17.99], [6.03, 1.74, 17.95], [7.52, 4.35, 17.94], [12.03, 6.99, 17.94], [9.02, 1.73, 17.94], [10.52, 4.35, 17.94], [6.0, 6.99, 17.92], [3.0, 1.74, 17.94], [4.5, 4.37, 17.97], [9.0, 3.41, 12.05], [1.4, 0.93, 12.01], [4.53, 6.15, 12.16], [9.26, 7.85, 11.95], [3.04, 3.54, 12.15], [6.04, 3.54, 12.18], [5.62, 1.16, 10.74]], "top_of_the_easiest_route_A": [[4.51, 1.83, 22.25], [6.8, 3.04, 22.03], [4.54, 4.38, 22.4], [9.05, 1.76, 21.85], [11.23, 3.02, 22.0], [9.05, 4.55, 21.96], [6.72, 5.64, 22.26], [8.98, 6.95, 22.47], [6.93, 8.21, 21.96], [11.35, 5.63, 22.25], [13.53, 7.01, 22.03], [11.17, 8.22, 22.04], [7.48, 6.09, 19.26], [4.51, 0.9, 19.25], [5.97, 3.5, 19.18], [10.53, 6.09, 19.25], [7.52, 0.87, 19.2], [9.01, 3.48, 19.15], [4.49, 6.07, 19.18], [1.48, 0.88, 19.15], [2.99, 3.49, 19.2], [9.01, 5.1, 20.23], [10.59, 7.89, 20.31], [7.52, 2.63, 20.37], [12.02, 5.24, 20.22], [13.54, 7.84, 20.37], [10.52, 2.62, 20.31], [6.03, 5.24, 20.21], [7.39, 7.9, 20.23], [4.51, 2.61, 20.22], [9.12, 7.05, 0.81], [6.88, 0.52, 0.7], [4.6, 1.8, 0.77], [4.57, 7.04, 0.73], [2.33, 0.53, 0.76], [9.07, 1.79, 0.64], [6.85, 3.1, 0.73], [9.12, 4.4, 0.76], [6.81, 5.71, 0.85], [2.31, 3.1, 0.8], [4.61, 4.43, 0.81], [11.35, 5.73, 0.76], [10.2, 5.07, 3.02], [12.48, 6.39, 3.0], [10.2, 7.68, 3.03], [5.68, 5.07, 3.02], [7.96, 6.39, 3.03], [5.66, 7.68, 3.01], [7.96, 1.15, 3.0], [10.21, 2.46, 3.01], [7.94, 3.75, 3.01], [3.44, 1.15, 3.02], [5.72, 2.46, 3.0], [3.41, 3.75, 3.02], [2.28, 3.1, 5.26], [4.54, 4.42, 5.28], [11.3, 5.72, 5.26], [6.8, 3.1, 5.26], [9.06, 4.42, 5.26], [6.78, 5.71, 5.28], [4.53, 7.03, 5.26], [2.3, 0.5, 5.27], [9.04, 1.79, 5.26], [9.05, 7.03, 5.26], [6.83, 0.51, 5.27], [4.54, 1.8, 5.27], [3.39, 1.14, 7.51], [5.65, 2.46, 7.57], [3.35, 3.74, 7.53], [7.92, 1.15, 7.54], [10.14, 2.44, 7.5], [7.9, 3.75, 7.55], [5.63, 5.05, 7.5], [7.89, 6.37, 7.5], [5.62, 7.67, 7.53], [10.14, 5.08, 7.48], [12.42, 6.36, 7.54], [10.17, 7.69, 7.51], [9.04, 7.03, 9.65], [6.84, 0.42, 9.82], [4.7, 1.63, 9.88], [4.54, 6.93, 9.77], [2.32, 0.36, 9.71], [8.9, 1.71, 9.97], [6.74, 3.17, 9.78], [8.96, 4.55, 9.79], [6.77, 5.71, 9.74], [2.07, 3.16, 9.64], [4.49, 4.4, 9.74], [11.22, 5.7, 9.79], [4.67, 2.81, 13.19], [5.93, 5.17, 13.01], [7.66, 7.81, 13.1], [7.44, 2.73, 13.14], [9.07, 5.36, 13.08], [10.42, 7.77, 13.18], [10.83, 2.78, 13.11], [12.29, 5.14, 12.96], [13.62, 7.67, 13.1], [3.1, 1.66, 14.37], [4.6, 4.4, 14.54], [6.16, 7.02, 14.26], [6.05, 1.64, 14.25], [7.63, 4.45, 14.31], [9.03, 6.95, 14.53], [9.07, 1.76, 14.12], [10.5, 4.45, 14.3], [11.99, 7.02, 14.24], [4.57, 0.91, 15.56], [6.07, 3.51, 15.56], [7.52, 6.1, 15.58], [7.57, 0.88, 15.44], [9.07, 3.49, 15.47], [10.6, 6.1, 15.55], [1.53, 0.89, 15.46], [3.05, 3.51, 15.54], [4.54, 6.13, 15.53], [7.55, 7.84, 16.75], [4.55, 2.62, 16.77], [6.07, 5.27, 16.76], [10.53, 7.84, 16.75], [7.54, 2.62, 16.68], [9.06, 5.25, 16.75], [13.56, 7.85, 16.67], [10.57, 2.63, 16.67], [12.05, 5.24, 16.76], [9.03, 6.98, 18.0], [6.06, 1.75, 17.96], [7.54, 4.34, 17.94], [12.05, 7.0, 17.95], [9.03, 1.75, 17.93], [10.54, 4.35, 17.94], [6.01, 7.0, 17.94], [3.01, 1.76, 17.94], [4.51, 4.37, 17.97], [9.08, 3.35, 11.93], [1.43, 1.05, 11.88], [4.59, 6.14, 12.13], [9.09, 7.03, 12.11], [3.24, 3.48, 12.37], [6.14, 3.51, 12.18], [3.54, 2.67, 10.84]]}, "notes_on_the_results": {"doubts": ["For C as an interstitial, at the interface: its lowest form also has Si of the clean cell over 0.7 Å from any site, as when the guest pushes an atom aside or takes its place, or the other material flexes. Its routes don't pass that form, so its barriers assume equilibrium between the forms, and leaving it may take more."]}, "run_times": ["search for forms and paths on the learned potential PET-MAD (142 atoms): 4,872 s on 16 vCPUs (AMD EPYC).", "r²SCAN relaxations of forms, paths and saddles in the DFT code, 31 runs (82 to 142 atoms): 98 to 4,771 s each on 8 vCPUs (AMD EPYC, AMD EPYC 9755, Intel Xeon).", "search for forms and paths on the learned potential PET-MAD, 15 runs (82 to 142 atoms): 2 to 1,244 s each on 8 vCPUs (AMD EPYC, Intel Xeon).", "r²SCAN single point, with a search for lower electronic states, in the DFT code, 10 runs (142 atoms): 421 to 1,886 s each on 16 vCPUs (AMD EPYC, AMD EPYC 9755, Intel Xeon, Intel Xeon Platinum 8124M).", "PBEsol stresses of the perfect crystal, for its lattice, in the DFT code (3 atoms): 20 s on 16 vCPUs (AMD EPYC).", "PBEsol single point, with a search for lower electronic states, in the DFT code, 5 runs (142 to 433 atoms): 22 to 34 s each on one H100.", "RPBE stresses of the perfect crystal, for its lattice, in the DFT code (3 atoms): 19 s on 16 vCPUs (AMD EPYC).", "RPBE single point, with a search for lower electronic states, in the DFT code, 5 runs (142 to 433 atoms): 22 to 35 s each on one H100.", "r²SCAN single point, with a search for lower electronic states, in the DFT code (141 atoms): 39 s on one H200.", "PBEsol single point, with a search for lower electronic states, in the DFT code (141 atoms): 22 s on one H200.", "RPBE single point, with a search for lower electronic states, in the DFT code (141 atoms): 22 s on one H200.", "r²SCAN single point, with a search for lower electronic states, in the DFT code, 6 runs (81 to 82 atoms): 231 to 675 s each on 8 vCPUs (AMD EPYC, Intel Xeon).", "PBEsol single point, with a search for lower electronic states, in the DFT code, 5 runs (81 to 82 atoms): 141 to 178 s each on 8 vCPUs (AMD EPYC, Intel Xeon).", "RPBE single point, with a search for lower electronic states, in the DFT code, 5 runs (81 to 82 atoms): 179 to 264 s each on 8 vCPUs (AMD EPYC, Intel Xeon).", "r²SCAN relaxation (82 atoms): 51 s on 8 vCPUs (AMD EPYC).", "rev-vdW-DF2 stresses of the perfect crystal, for its lattice, in the DFT code (3 atoms): 36 s on 16 vCPUs (Intel Xeon).", "rev-vdW-DF2 single point, with a search for lower electronic states, in the DFT code, 2 runs (81 to 82 atoms): 119 to 213 s each on 8 vCPUs (AMD EPYC, Intel Xeon).", "r²SCAN relaxation, 2 runs (433 atoms): 17 to 21 s each on one H100.", "r²SCAN single point, with a search for lower electronic states, in the DFT code, 3 runs (432 to 433 atoms): 51 to 92 s each on one H100.", "rev-vdW-DF2 single point, with a search for lower electronic states, in the DFT code, 3 runs (432 to 433 atoms): 28 to 34 s each on one H100."]}